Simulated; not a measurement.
{"series": "Adsorption of aniline on hydroxylated Al₂O₃", "what_changes": "its form and face", "about": "These values are gathered from the members' own records, and the series may have further members that aren't given here. A pair of members is compared in the methods that have both. The methods disagree on it if two put it in opposite orders, each by more than any stated margin, and it's otherwise too close to tell if one is within that margin. Signs are counted likewise. A percentage is null where the mean size is within the margin. Agreement between methods doesn't show that they're right.", "quantities": [{"quantity": "adsorption energy, in eV", "methods_and_checks": ["Plane-wave PAW DFT, with one adsorbate in a periodic slab's cell. A learned potential proposed the poses, r²SCAN+rVV10 relaxed the best, and the other functionals took its lowest structure, which they relaxed again on metals and left as it was elsewhere, so another form may be lower in them. Each value is for the lowest structure found in which the adsorbate stays whole, counted from the clean slab and the free adsorbate, and is negative for binding. A member that reacted in every start, or in effect in its lowest structure, is missing. Reactions weren't searched for and no barrier was calculated, so a member with no remark on a lower product may be only metastable too. Members can also differ in their cell, as each one's coverage shows, and unlike surfaces in their slab's thickness and in how fully they're ended."], "members": [{"member": "hydroxylated α-Al₂O₃(0001), with 15.3 bridging OH per nm²", "note": "0.7 per nm²; hydrogen-bonded; its class is unchecked against measurements", "r²SCAN+rVV10": -0.74, "rev-vdW-DF2": -0.65, "RPBE-D3": -0.74, "HSE06-D3": -0.82, "ωB97M-V": -0.78}, {"member": "hydroxylated α-Al₂O₃(1-102), with 4.1 terminal OH and 4.1 bridging OH per nm²", "note": "0.8 per nm²; N bonded to the surface's Al at 2.03 Å, hydrogen-bonded; counted from a metastable form of the clean slab; its class is unchecked against measurements", "r²SCAN+rVV10": -2.06, "rev-vdW-DF2": -1.81, "RPBE-D3": -1.87, "HSE06-D3": -2.13, "ωB97M-V": -2.13}, {"member": "amorphous Al₂O₃ with 7.2 OH per nm²", "note": "0.9 per nm²; N bonded to the surface's Al at 2.11 Å; counted from a metastable form of the clean slab; its class is unchecked against measurements", "r²SCAN+rVV10": -1.44, "rev-vdW-DF2": -1.32, "RPBE-D3": -1.39, "HSE06-D3": -1.51, "ωB97M-V": -1.54}], "agreement": {"margin": 0.05, "all methods": {"on_each_member's_sign": {"agree": 3, "disagree": 0}, "on_each_pair's_order": {"agree": 3, "disagree": 0}}, "rev-vdW-DF2 against r²SCAN+rVV10": {"on_each_member's_sign": {"agree": 3, "disagree": 0}, "on_each_pair's_order": {"agree": 3, "disagree": 0}, "mean_difference": 0.153, "mean_absolute_difference_as_percent_of_the_mean_size": 10.8, "mean_absolute_difference_in_changes_between_members_as_percent_of_their_mean_size": 12.1}, "RPBE-D3 against r²SCAN+rVV10": {"on_each_member's_sign": {"agree": 3, "disagree": 0}, "on_each_pair's_order": {"agree": 3, "disagree": 0}, "mean_difference": 0.08, "mean_absolute_difference_as_percent_of_the_mean_size": 5.7, "mean_absolute_difference_in_changes_between_members_as_percent_of_their_mean_size": 14.4}, "HSE06-D3 against r²SCAN+rVV10": {"on_each_member's_sign": {"agree": 3, "disagree": 0}, "on_each_pair's_order": {"agree": 3, "disagree": 0}, "mean_difference": -0.0733, "mean_absolute_difference_as_percent_of_the_mean_size": 5.2, "mean_absolute_difference_in_changes_between_members_as_percent_of_their_mean_size": 0.8}, "ωB97M-V against r²SCAN+rVV10": {"on_each_member's_sign": {"agree": 3, "disagree": 0}, "on_each_pair's_order": {"agree": 3, "disagree": 0}, "mean_difference": -0.07, "mean_absolute_difference_as_percent_of_the_mean_size": 5.0, "mean_absolute_difference_in_changes_between_members_as_percent_of_their_mean_size": 4.5}}}]}